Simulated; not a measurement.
{"series": "Core-level shifts of Cl in α-Al₂O₃", "what_changes": "its site, its partner and the charge", "about": "These values are gathered from the members' own records, and the series may have further members that aren't given here. A pair of members is compared in the methods that have both. The methods disagree on it if two put it in opposite orders, each by more than any stated margin, and it's otherwise too close to tell if one is within that margin. Signs are counted likewise. A percentage is null where the mean size is within the margin. Agreement between methods doesn't show that they're right.", "quantities": [{"quantity": "its Cl 2p shift, against the line of Cl_O(+1) in the same crystal, in eV", "methods_and_checks": ["Each is a ΔSCF shift in VASP, with a whole core hole, on r²SCAN's structure in a cell of 190 sites, and is positive for a higher binding energy. A small v is a vacancy. This method missed its lab check: r²SCAN's shifts of hosts' atoms were a mean 56% off those measured for the same bonds at surfaces, at interfaces and in films, mostly too large at charged defects and too small at neutral ones, and its shifts of guests were 89% off. That of Si–H in silicon had the wrong sign, and no metal's line was checked."], "members": [{"member": "C_Al–Cl_O(+2)", "note": "The Cl has 3 Al at 2.15 to 2.28 Å, 1 C at 2.60 Å and 6 O at 2.62 to 2.72 Å.", "r²SCAN": -0.93, "HSE06": -0.93, "PBEsol": -0.85}, {"member": "C_Al–Cl_O(0)", "note": "The Cl has 1 C at 2.01 Å and 3 Al at 2.18 to 2.37 Å.", "r²SCAN": -1.0, "HSE06": -0.97, "PBEsol": -0.94}, {"member": "C_O–Cl_O(+1)", "note": "The Cl has 1 C at 1.99 Å, 3 Al at 2.16 to 2.27 Å and 1 O at 2.58 Å.", "r²SCAN": 0.48, "HSE06": 0.52, "PBEsol": 0.5}, {"member": "Ca_Al–Cl_O(0)", "note": "The Cl has 3 Al at 2.13 to 2.24 Å, 1 Ca at 2.49 Å and 5 O at 2.70 to 2.73 Å.", "r²SCAN": -0.82, "HSE06": -0.82, "PBEsol": -0.79}, {"member": "Cl_O–Cl_O(+2)", "note": "The Cl has 3 Al at 2.11 to 2.29 Å, 1 Cl at 2.65 Å and 4 O at 2.67 to 2.72 Å.", "r²SCAN": -0.67, "HSE06": -0.67, "PBEsol": -0.61}, {"member": "Cl_O–Cl_O(0)", "note": "The Cl has 3 Al at 2.12 to 2.30 Å, 1 Cl at 2.66 Å and 4 O at 2.67 to 2.72 Å.", "r²SCAN": -1.12, "HSE06": -1.11, "PBEsol": -1.08}, {"member": "Cl_O–F_O(-2)", "note": "The Cl has 4 Al at 2.19 to 2.48 Å, 1 F at 2.34 Å and 5 O at 2.69 to 2.71 Å.", "r²SCAN": -2.21, "HSE06": -2.19, "PBEsol": -2.13}, {"member": "Cl_O–F_O(0)", "note": "The Cl has 4 Al at 2.18 to 2.34 Å, 9 O at 2.65 to 2.81 Å and 1 F at 2.67 Å. A list of an atom's neighbours stops at twelve or fourteen, and may skip mere contacts, so more atoms can lie within its range of lengths.", "r²SCAN": -0.55, "HSE06": -0.55, "PBEsol": -0.56}, {"member": "Cl_O–Ga_Al(+1)", "note": "The Cl has 3 Al at 2.13 to 2.25 Å, 1 Ga at 2.30 Å and 7 O at 2.68 to 2.75 Å.", "r²SCAN": -0.1, "HSE06": -0.09, "PBEsol": -0.11}, {"member": "Cl_O–Ga_Al(-1)", "note": "The Cl has 3 Al at 2.13 to 2.23 Å, 1 Ga at 2.55 Å and 4 O at 2.69 to 2.74 Å.", "r²SCAN": -1.62, "HSE06": -1.61, "PBEsol": -1.56}, {"member": "Cl_O–Ge_Al(-2)", "note": "The Cl has 3 Al at 2.11 to 2.22 Å, 1 Ge at 2.65 Å and 3 O at 2.71 to 2.73 Å.", "r²SCAN": -2.21, "HSE06": -2.18, "PBEsol": -2.12}, {"member": "Cl_O–Ge_Al(0)", "note": "The Cl has 3 Al at 2.13 to 2.24 Å, 1 Ge at 2.46 Å and 5 O at 2.70 to 2.74 Å.", "r²SCAN": -1.03, "HSE06": -1.01, "PBEsol": -0.98}, {"member": "Cl_O–H_i(+2)", "note": "The Cl has 3 Al at 2.13 to 2.23 Å and 6 O at 2.64 to 2.71 Å.", "r²SCAN": -0.55, "HSE06": -0.56, "PBEsol": -0.51}, {"member": "Cl_O–H_i(0)", "note": "The Cl has 4 Al at 2.14 to 2.38 Å and 7 O at 2.64 to 2.76 Å.", "r²SCAN": -0.55, "HSE06": -0.55, "PBEsol": -0.54}, {"member": "Cl_O–La_Al(+1)", "note": "The Cl has 3 Al at 2.14 to 2.24 Å, 1 La at 2.66 Å and 7 O at 2.68 to 2.76 Å.", "r²SCAN": -0.4, "HSE06": -0.38, "PBEsol": -0.38}, {"member": "Cl_O–Mg_Al(0)", "note": "The Cl has 3 Al at 2.12 to 2.24 Å, 1 Mg at 2.29 Å and 5 O at 2.70 to 2.71 Å.", "r²SCAN": -0.67, "HSE06": -0.67, "PBEsol": -0.65}, {"member": "Cl_O–N_O(+2)", "note": "The Cl has 1 N at 1.80 Å and 3 Al at 2.14 to 2.30 Å. With the hole the far atoms feel only part of the charge that they do of a hole in the perfect crystal (67% in PBEsol). So some charge may have fallen towards that hole, or another final state may lie close by, and this shift is less sure.", "r²SCAN": 1.91, "HSE06": 2.07, "PBEsol": 1.81}, {"member": "Cl_O–N_O(0)", "note": "The Cl has 4 Al at 2.10 to 2.28 Å, 1 N at 2.67 Å and 5 O at 2.69 to 2.73 Å.", "r²SCAN": -0.7, "HSE06": -0.7, "PBEsol": -0.68}, {"member": "Cl_O–O_i(+1)", "note": "The Cl has 4 Al at 2.17 to 2.30 Å and 8 O at 2.65 to 2.80 Å.", "r²SCAN": 0.03, "HSE06": 0.03, "PBEsol": 0.02}, {"member": "Cl_O–O_i(-1)", "note": "The Cl has 4 Al at 2.12 to 2.44 Å and 6 O at 2.56 to 2.72 Å.", "r²SCAN": -1.03, "HSE06": -1.03, "PBEsol": -1.01}, {"member": "Cl_O–Si_Al(0)", "note": "The Cl has 3 Al at 2.12 to 2.21 Å and 5 O at 2.64 to 2.70 Å.", "r²SCAN": -1.2, "HSE06": -1.2, "PBEsol": -1.15}, {"member": "Cl_O–Y_Al(+1)", "note": "The Cl has 3 Al at 2.14 to 2.24 Å, 1 Y at 2.54 Å and 6 O at 2.69 to 2.76 Å.", "r²SCAN": -0.27, "HSE06": -0.26, "PBEsol": -0.26}, {"member": "Cl_O–Zn_Al(0)", "note": "The Cl has 3 Al at 2.13 to 2.23 Å, 1 Zn at 2.35 Å and 6 O at 2.69 to 2.75 Å.", "r²SCAN": -0.81, "HSE06": -0.8, "PBEsol": -0.79}, {"member": "Cl_O–v_Al(-2)", "note": "The Cl has 3 Al at 2.17 to 2.31 Å and 7 O at 2.69 to 2.78 Å.", "r²SCAN": -2.52, "HSE06": -2.53, "PBEsol": -2.42}, {"member": "Cl_O–v_O(+1)", "note": "The Cl has 4 Al at 2.15 to 2.29 Å and 9 O at 2.64 to 2.78 Å.", "r²SCAN": -0.23, "HSE06": -0.23, "PBEsol": -0.23}], "agreement": {"margin": 0.1, "all methods": {"on_each_member's_sign": {"agree": 23, "disagree": 0, "too_close_to_tell": 2}, "on_each_pair's_order": {"agree": 275, "disagree": 0, "too_close_to_tell": 25}}, "HSE06 against r²SCAN": {"on_each_member's_sign": {"agree": 23, "disagree": 0, "too_close_to_tell": 2}, "on_each_pair's_order": {"agree": 281, "disagree": 0, "too_close_to_tell": 19}, "mean_difference": 0.014, "mean_absolute_difference_as_percent_of_the_mean_size": 1.7, "mean_absolute_difference_in_changes_between_members_as_percent_of_their_mean_size": 2.6}, "PBEsol against r²SCAN": {"on_each_member's_sign": {"agree": 23, "disagree": 0, "too_close_to_tell": 2}, "on_each_pair's_order": {"agree": 276, "disagree": 0, "too_close_to_tell": 24}, "mean_difference": 0.03, "mean_absolute_difference_as_percent_of_the_mean_size": 4.3, "mean_absolute_difference_in_changes_between_members_as_percent_of_their_mean_size": 4.7}}}]}